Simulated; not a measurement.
{"formula": "Sr3ScSb3", "space_group": "P2_1/c", "property": "effective masses", "method": {"name": "r²SCAN+rVV10 without spin–orbit coupling or phonons, as the bare bands' conductivity masses, averaged over each edge's carriers at 300 K", "program": "The DFT code and BoltzTraP2 26.3.1"}, "notes": ["A carrier's mass is the harmonic mean over directions.", "The distance to the next band is the least at one k-point, among the states within 0.1 eV of the edge.", "Spin–orbit coupling on its heavy atoms can change the masses markedly.", "Coordinates of k are in the reciprocal axes of the conventional cell.", "The remaining notes are on the crystal's structure and ground state.", "The gap in r²SCAN+rVV10 is typically 20 to 30% too narrow, by our tests."], "caution": "Some of these results are doubtful; see the notes after them.", "structure": {"cell": {"a": 9.324, "b": 8.369, "c": 13.035, "beta": 98.88}, "sites": [["Sr", "4e", 0.0928, 0.2373, 0.0841], ["Sr", "4e", 0.2223, 0.7399, 0.2254], ["Sr", "4e", 0.4007, 0.1854, 0.8865], ["Sc", "4e", 0.3169, 0.5806, 0.9644], ["Sb", "4e", 0.0969, 0.0771, 0.3362], ["Sb", "4e", 0.2457, 0.6014, 0.4945], ["Sb", "4e", 0.4372, 0.0803, 0.6469]], "relaxed_in": "r²SCAN+rVV10", "starting_structure": "a guess, made by putting other elements into another crystal's structure, and relaxing or resizing it with learned potentials"}, "values": {"electron_mass_mₑ": 4.8, "electron_masses_by_direction_mₑ": {"at 7° from [101]": 3.6, "at 23° from a": 4.6, "along b": 7.6}, "electron_density_of_states_mass_mₑ": 6.1, "effective_density_of_conduction_states_at_300_K_per_cm3": 3.8e+20, "conduction_bottom_at": "Γ", "distance_to_the_next_conduction_band_eV": 0.0, "hole_mass_mₑ": 1.3, "hole_masses_by_direction_mₑ": {"along b": 0.93, "at 11° from [101]": 1.4, "at 8° from [10−1]": 1.9}, "hole_density_of_states_mass_mₑ": 2.2, "effective_density_of_valence_states_at_300_K_per_cm3": 8.2e+19, "valence_top_at": "near k = (0, 0.34, 0)", "distance_to_the_next_valence_band_eV": 0.0}, "ground_state": {"method": "r²SCAN+rVV10", "program": "dft", "energy_above_hull_meV_per_atom": 8, "magnetic_order": "none"}, "notes_on_the_results": {"notes": ["With spin–orbit coupling the valence top is at Γ, so the holes' masses may differ from these."], "on_the_method": {"known_error": "We have no test on bands as narrow as its electrons', whose masses depend strongly on the functional, and whose real carriers often hop as small polarons, while in our tests the holes' masses of nine semiconductors were 13% off HSE06's."}}, "run_times": {"this_property": ["r²SCAN+rVV10 single point with band energies, 7 runs (28 atoms, 12 k-points): from 11 s (bands at 2 k-points) to 4.5 min (bands at 320 k-points) on 16 vCPUs (AMD EPYC), summing to 14 min.", "BoltzTraP2, band interpolation and Boltzmann transport (28 atoms, 14 bands, 674 irreducible k-points): 13 s on 4 vCPUs (AMD EPYC).", "Together these used 3.9 vCPU-hours."]}}